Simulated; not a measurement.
{"property": "segregation of a dopant, solute or vacancy to a planar fault", "host": "Al", "host_structure": "fcc", "fault": "top of the slip by 1/6[1 1 -2] on (1 1 1)", "guest": "Au on a site of Al", "series": ["Guests on sites of Al at the top of the slip by 1/6[1 1 -2] on (1 1 1) in fcc Al"], "definition": "A segregation energy is that of the cell with the guest at a site, less that with it at the reference, 10.4 Å from the fault's middle. A negative one means that the fault binds the guest. The crystal has slipped by 0.62 of the vector, where its energy is highest, so a negative one lowers the barrier to slip.", "method": "r²SCAN, with plane waves and PAW, in a fixed periodic cell of 120 sites, in which the faults lie 23 Å apart and the guest 9.8 Å from its images. The learned potential PET-MAD, which knows no charge, relaxed 15 starts, with the guest or its neighbours pushed off each site. r²SCAN relaxed every atom, from each ideal site, keeping each start's symmetry, with each atomic plane's centre held sideways. The plane waves faded out smoothly about a cutoff of 420 eV, with Gaussian smearing of 0.2 eV, and energies are taken to zero width. It was relaxed on 4×4×2 k-points, and its energy is on 10×10×3. The DFT code's search for lower electronic states ran on each final structure, on the coarser mesh, and included magnetic ones. PBEsol and RPBE repeated the main sites as single points on r²SCAN's structures, at 330 and 330 eV. The structures were scaled by 1.005 for PBEsol and 1.018 for RPBE, which brings the pure host to that functional's own volume. There is no spin–orbit coupling, and no vibration or temperature. Neighbours are listed out to 3.45 Å, or to 1.22 times the nearest one's distance if that is more.", "known_errors": "These segregation energies haven't been checked against measurements. Wider or longer cells, or denser k-meshes, moved the energies of ten substitutional solutes in nonmagnetic elemental metals by 0.005 eV (5%) on average, and at most by 0.02. Larger cells weren't tried in compounds. A search with three times the starts and no symmetry changed one of 13 cases drawn at random, none of them an interstitial, by over 0.01 eV. That was Ni in TiN, by 0.06, which can leave its site in several directions. A metal's expansion is an estimate, corrected by the finer mesh's stress and a guessed stiffness, and can differ by 0.05 Å from its relaxed structure's.", "segregation_energy_on_the_site_nearest_the_fault's_middle_eV": {"r2SCAN": -0.048, "PBEsol": -0.032, "RPBE": -0.034}, "agreement": "The methods agree on the sign. They span 0.016, or 42% of their mean size.", "sites": [{"height_ang": -1.19, "segregation_energy_eV": {"r2SCAN": -0.048, "PBEsol": -0.032, "RPBE": -0.034}, "r2SCAN": {"without_the_guest": {"neighbours_ang": "2 Al at 2.783, 6 Al at 2.825, 3 Al at 2.832, 1 Al at 3.283"}, "neighbours_ang": "2 Al at 2.750, 1 Al at 2.774, 2 Al at 2.787, 2 Al at 2.833, 4 Al at 2.843", "move_off_the_site_ang": 0.13, "segregation_on_the_coarser_mesh_eV": -0.068}}, {"height_ang": -3.51, "segregation_energy_eV": {"r2SCAN": 0.052, "PBEsol": 0.047, "RPBE": 0.043}, "r2SCAN": {"without_the_guest": {"neighbours_ang": "9 Al at 2.824, 3 Al at 2.832"}, "neighbours_ang": "2 Al at 2.792, 1 Al at 2.798, 2 Al at 2.815, 2 Al at 2.826, 2 Al at 2.838, 3 Al at 2.890", "move_off_the_site_ang": 0.06, "segregation_on_the_coarser_mesh_eV": 0.034}}, {"height_ang": -5.82, "segregation_energy_eV": {"r2SCAN": -0.031}, "r2SCAN": {"without_the_guest": {"neighbours_ang": "12 Al at 2.825"}, "neighbours_ang": "3 Al at 2.824, 6 Al at 2.829, 3 Al at 2.840", "move_off_the_site_ang": 0.01, "segregation_on_the_coarser_mesh_eV": -0.053}}, {"height_ang": -8.12, "segregation_energy_eV": {"r2SCAN": -0.004}, "r2SCAN": {"without_the_guest": {"neighbours_ang": "12 Al at 2.826"}, "neighbours_ang": "7 Al at 2.830, 5 Al at 2.835", "move_off_the_site_ang": 0.0, "segregation_on_the_coarser_mesh_eV": -0.008}}, {"height_ang": -10.43, "role": "the reference", "stands_at_eV": 0.0, "r2SCAN": {"without_the_guest": {"neighbours_ang": "12 Al at 2.826"}, "neighbours_ang": "9 Al at 2.830, 3 Al at 2.836", "move_off_the_site_ang": 0.0}}], "change_in_the_fault's_energy_for_each_percent_of_those_sites_mJ_per_m2": {"about": "It's an estimate for dilute guests spread at random, with no segregation. One part sums the energies on the 6 atomic planes of Al nearest the fault, and is uncertain by about 0.7, from the reference alone. The other is from the fault's own stress, as each per cent changes the lattice by +0.011%, taken as alike along all axes.", "r2SCAN": -1.3, "its_parts": {"from_the_sites": -1.3, "from_the_lattice": 0.0}}, "relaxation_volume_at_the_reference_from_the_cell's_pressure_r2SCAN_ang3": 0.5, "clean_fault_r2SCAN": {"energy_mJ_per_m2": 218, "expansion_along_the_normal_ang": 0.09, "volume_for_each_site_ang3": 16.02}, "perfect_crystal_r2SCAN": {"space_group": "Fm-3m (225)", "unstrained_cell_to_which_the_indices_refer": {"a_ang": 3.995, "b_ang": 3.995, "c_ang": 3.995, "alpha": 90.0, "beta": 90.0, "gamma": 90.0}, "bulk_modulus_at_fixed_shape_and_sites_GPa": 92}, "structures_r2SCAN": {"about": "The atoms are those nearest the guest, in Å from it, with z along the fault's normal.", "cell_ang": [[8.475, -4.893, 0.0], [0.0, 9.786, 0.0], [-0.537, 1.321, 23.177]], "at_a_height_of_-1.19_ang": ["Au 0.000 0.000 0.000", "Al -0.032 1.629 -2.216", "Al 1.395 -0.842 -2.215", "Al -1.456 -0.840 -2.207", "Al 1.379 2.416 0.144", "Al 2.783 -0.014 0.143", "Al -0.563 1.279 2.465", "Al 0.826 -1.127 2.465", "Al -1.439 -2.446 0.149", "Al -2.838 -0.023 0.150", "Al 1.376 -2.487 0.108", "Al -1.466 2.436 0.107", "Al -2.019 -1.166 2.558", "Al 2.284 1.318 2.549", "Al 2.807 1.620 -2.186", "Al -0.038 -3.296 -2.193", "Al -2.874 1.616 -2.193", "Al -0.568 -3.584 2.510", "Al -3.389 1.300 2.510", "Al 0.846 3.745 2.508", "Al 3.666 -1.140 2.509", "Al 1.381 0.798 -4.491", "Al -0.033 -1.649 -4.491", "Al -1.445 0.796 -4.491", "Al 4.194 -0.828 -2.177", "Al -1.447 4.056 -2.187", "Al 2.789 -3.281 -2.187", "Al -0.568 -0.328 4.807", "Al 4.201 2.426 0.150", "Al -2.853 -3.271 -2.173"], "at_the_reference": ["Au 0.000 0.000 0.000", "Al 1.414 2.450 -0.003", "Al 2.829 0.000 -0.003", "Al 1.414 -2.451 -0.002", "Al -1.415 -2.450 -0.002", "Al -2.830 0.000 -0.002", "Al -1.415 2.451 -0.002", "Al 1.416 0.817 2.312", "Al -1.417 0.818 2.312", "Al -0.001 -1.636 2.313", "Al 1.415 -0.817 -2.318", "Al -1.416 -0.817 -2.318", "Al -0.001 1.634 -2.319", "Al 2.832 -1.635 2.307", "Al -0.001 3.270 2.306", "Al -2.833 -1.636 2.307", "Al 2.832 1.635 -2.314", "Al -0.001 -3.270 -2.314", "Al -2.833 1.635 -2.315", "Al 2.821 3.257 2.301", "Al 1.409 -4.072 2.302", "Al -4.232 0.815 2.302", "Al -2.823 3.257 2.301", "Al -0.001 1.628 4.608", "Al -1.411 -0.815 4.608", "Al 1.410 -0.815 4.609", "Al 4.231 -0.815 -2.309", "Al -2.823 -3.257 -2.308", "Al -1.411 4.072 -2.309", "Al 2.822 -3.257 -2.309"]}, "run_times": ["r²SCAN relaxation of the perfect crystal, in the DFT code (1 atoms): 9 s on 8 vCPUs (AMD EPYC).", "r²SCAN single points of the perfect crystal, in the DFT code (10 atoms): 59 s on 8 vCPUs (AMD EPYC).", "r²SCAN relaxations and single points along a slip, in the DFT code, 2 runs (10 atoms): 62 to 598 s each on 16 vCPUs (AMD EPYC).", "a search of a guest's sites and forms on the learned potential PET-MAD (120 atoms): 64 s on 16 vCPUs (AMD EPYC).", "r²SCAN runs of the wide cell without a guest, in the DFT code, 2 runs (120 atoms): 200 to 231 s each on 16 vCPUs (AMD EPYC, Intel Xeon 6975P-C).", "r²SCAN relaxation and single point of a guest at one site, in the DFT code, 5 runs (120 atoms): 32 to 35 s each on one H100.", "PBEsol search for the perfect crystal's volume, in the DFT code (1 atoms): 4 s on 8 vCPUs (AMD EPYC).", "PBEsol single points on r²SCAN's structures, in the DFT code, 3 runs (120 atoms): 275 to 512 s each on 16 vCPUs (AMD EPYC, AMD EPYC 9755, Intel Xeon 6975P-C).", "RPBE search for the perfect crystal's volume, in the DFT code (1 atoms): 5 s on 8 vCPUs (AMD EPYC).", "RPBE single points on r²SCAN's structures, in the DFT code, 3 runs (120 atoms): 438 to 869 s each on 16 vCPUs (AMD EPYC 9755, Intel Xeon 6975P-C, Intel Xeon Platinum 8488C)."]}